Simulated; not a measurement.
{"series": "Adsorption of SiH4 on GaN(0001), beyond DFT", "what_changes": "how the surface is ended", "about": "These values are gathered from the members' own records, and the series may have further members that aren't given here. A pair of members is compared in the methods that have both. The methods disagree on it if two put it in opposite orders, each by more than any stated margin, and it's otherwise too close to tell if one is within that margin. Signs are counted likewise. A percentage is null where the mean size is within the margin. Agreement between methods doesn't show that they're right.", "quantities": [{"quantity": "adsorption energy, in eV", "methods_and_checks": ["Plane-wave PAW DFT, with one adsorbate in a periodic slab's cell. A learned potential proposed the poses, r²SCAN+rVV10 relaxed the best, and the other functionals took its lowest structure, which they relaxed again on metals and left as it was elsewhere, so another form may be lower in them. Each value is for the lowest structure found in which the adsorbate stays whole, counted from the clean slab and the free adsorbate, and is negative for binding. A member that reacted in every start, or in effect in its lowest structure, is missing. Reactions weren't searched for and no barrier was calculated, so a member with no remark on a lower product may be only metastable too. Members can also differ in their cell, as each one's coverage shows, and unlike surfaces in their slab's thickness and in how fully they're ended. The methods beyond DFT are single points on r²SCAN+rVV10's structures. The RPA takes the whole slab and PBEsol's orbitals, and rSE adds renormalised single excitations. A CCSD(T)-corrected value is RPA+rSE's on the slab, or failing that r²SCAN+rVV10's, plus CCSD(T)'s difference from it on a capped cluster."], "members": [{"member": "GaN(0001), with NH₂ on three in four of the top Ga atoms and NH₃ on the rest", "note": "1.0 per nm²; no bond to the surface; in r²SCAN+rVV10 its class is unchecked against measurements; in RPA+rSE its class is unchecked against measurements", "RPA+rSE": -0.2, "RPA": -0.14, "r²SCAN+rVV10": -0.23, "rev-vdW-DF2": -0.19, "RPBE-D3": -0.21, "HSE06-D3": -0.26, "ωB97M-V": -0.25}, {"member": "GaN(0001), with OH on three in four of the top Ga atoms and H₂O on the rest", "note": "1.0 per nm²; no bond to the surface; counted from a metastable form of the clean slab; the search also met a lower product of a reaction, at -0.76 eV in r²SCAN+rVV10; in r²SCAN+rVV10 its class is unchecked against measurements; in RPA+rSE its class is unchecked against measurements", "RPA+rSE": -0.19, "RPA": -0.14, "r²SCAN+rVV10": -0.21, "rev-vdW-DF2": -0.18, "RPBE-D3": -0.19, "HSE06-D3": -0.24, "ωB97M-V": -0.23}], "agreement": {"margin": 0.05, "all methods": {"on_each_member's_sign": {"agree": 2, "disagree": 0}, "on_each_pair's_order": {"agree": 0, "disagree": 0, "too_close_to_tell": 1}}, "RPA against RPA+rSE": {"on_each_member's_sign": {"agree": 2, "disagree": 0}, "on_each_pair's_order": {"agree": 0, "disagree": 0, "too_close_to_tell": 1}, "mean_difference": 0.055, "mean_absolute_difference_as_percent_of_the_mean_size": 28.2, "mean_absolute_difference_in_changes_between_members_as_percent_of_their_mean_size": null}, "r²SCAN+rVV10 against RPA+rSE": {"on_each_member's_sign": {"agree": 2, "disagree": 0}, "on_each_pair's_order": {"agree": 0, "disagree": 0, "too_close_to_tell": 1}, "mean_difference": -0.025, "mean_absolute_difference_as_percent_of_the_mean_size": 12.8, "mean_absolute_difference_in_changes_between_members_as_percent_of_their_mean_size": null}, "rev-vdW-DF2 against RPA+rSE": {"on_each_member's_sign": {"agree": 2, "disagree": 0}, "on_each_pair's_order": {"agree": 0, "disagree": 0, "too_close_to_tell": 1}, "mean_difference": 0.01, "mean_absolute_difference_as_percent_of_the_mean_size": 5.1, "mean_absolute_difference_in_changes_between_members_as_percent_of_their_mean_size": null}, "RPBE-D3 against RPA+rSE": {"on_each_member's_sign": {"agree": 2, "disagree": 0}, "on_each_pair's_order": {"agree": 0, "disagree": 0, "too_close_to_tell": 1}, "mean_difference": -0.005, "mean_absolute_difference_as_percent_of_the_mean_size": 2.6, "mean_absolute_difference_in_changes_between_members_as_percent_of_their_mean_size": null}, "HSE06-D3 against RPA+rSE": {"on_each_member's_sign": {"agree": 2, "disagree": 0}, "on_each_pair's_order": {"agree": 0, "disagree": 0, "too_close_to_tell": 1}, "mean_difference": -0.055, "mean_absolute_difference_as_percent_of_the_mean_size": 28.2, "mean_absolute_difference_in_changes_between_members_as_percent_of_their_mean_size": null}, "ωB97M-V against RPA+rSE": {"on_each_member's_sign": {"agree": 2, "disagree": 0}, "on_each_pair's_order": {"agree": 0, "disagree": 0, "too_close_to_tell": 1}, "mean_difference": -0.045, "mean_absolute_difference_as_percent_of_the_mean_size": 23.1, "mean_absolute_difference_in_changes_between_members_as_percent_of_their_mean_size": null}}}]}